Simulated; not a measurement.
{"material": "amorphous Si₉₄Sc₆ oxide", "family": "silicate, aluminate and oxynitride glasses", "design": {"Al": 0, "Mg": 0, "Sr": 0, "La": 0, "Y": 0, "Sc": 6, "Ta": 0, "Ti": 0, "nitrogen": 0}, "nominal_atomic_percent": {"Si": 31.65, "Sc": 2.02, "O": 66.33}, "method": "One small cell of this glass, which a learned potential quenched from the melt. r²SCAN in the DFT code relaxed the atoms without spin, in a cell whose volume the potential had set, and HSE06 was run on the result. A gap lies between a cell's highest filled and lowest empty levels at Γ, so tail and defect states count. The formation energy is from the elements' crystals and O₂ and N₂ molecules, with no correction. The quench is many orders of magnitude faster than any real melt's, and the glass has no hydrogen or pores, so a deposited film may be denser or lighter. This composition may crystallise or unmix when it is really melted.", "check_against_measurements": "None of these values has been checked against measurements.", "atoms_in_the_cell": {"O": 53, "Sc": 2, "Si": 25}, "shows_crystalline_order": false, "formation_energy_ev_per_atom": -2.964, "r2scan_gap_ev": 5.058, "hse06_gap_ev": 6.288, "relaxation": {"converged": true, "steps": 7, "energy_change_ev": -0.059, "largest_force_left_ev_per_angstrom": 0.041}, "structure_from_the_learned_potential": {"cubic_cell_side_angstrom": 10.667, "positions_angstrom": {"O": [[1.317, 3.82, 8.703], [6.51, 6.366, 9.01], [8.175, 7.851, 5.105], [8.431, 4.614, 9.206], [3.69, 5.481, 4.484], [6.042, 6.324, 5.246], [1.681, 9.908, 2.874], [6.982, 3.181, 3.498], [3.766, 10.571, 4.47], [1.587, 4.006, 4.738], [0.145, 1.54, 9.276], [10.255, 0.911, 6.755], [5.123, 6.936, 2.821], [5.74, 2.121, 0.867], [6.296, 10.101, 8.763], [3.869, 3.451, 8.48], [8.0, 5.917, 6.969], [1.102, 10.011, 8.342], [3.429, 1.199, 2.24], [5.449, 8.048, 0.397], [2.603, 5.167, 6.901], [8.307, 5.202, 4.542], [2.143, 2.413, 0.124], [7.558, 1.605, 9.614], [0.728, 5.381, 2.556], [4.483, 9.723, 6.886], [8.686, 10.521, 4.938], [3.129, 7.132, 1.098], [4.151, 9.328, 2.214], [1.305, 2.717, 2.529], [7.983, 3.409, 0.811], [10.044, 10.251, 1.676], [8.144, 9.013, 0.252], [6.281, 3.979, 7.603], [0.983, 6.275, 10.645], [3.175, 5.619, 9.502], [7.847, 0.768, 1.421], [3.704, 3.698, 2.029], [9.805, 3.528, 3.439], [0.268, 7.861, 1.838], [9.299, 5.779, 0.898], [7.62, 0.918, 7.062], [10.423, 3.625, 0.076], [3.599, 10.48, 9.209], [9.092, 10.282, 8.702], [4.082, 8.02, 4.981], [2.542, 8.059, 9.319], [8.638, 2.573, 5.423], [6.216, 9.624, 4.886], [5.12, 1.48, 7.625], [1.583, 9.792, 0.29], [4.145, 3.321, 5.898], [7.884, 9.207, 2.855]], "Sc": [[6.805, 8.155, 9.793], [5.277, 2.704, 2.619]], "Si": [[0.681, 3.949, 3.352], [8.825, 1.09, 5.981], [2.716, 4.552, 8.406], [2.64, 2.563, 1.663], [2.215, 9.626, 9.466], [2.975, 4.45, 5.488], [4.658, 9.49, 5.308], [8.369, 3.608, 4.187], [4.936, 3.073, 7.355], [2.481, 6.795, 10.327], [0.733, 9.411, 1.638], [3.217, 10.4, 2.945], [8.458, 9.936, 1.513], [7.747, 9.289, 4.448], [4.49, 7.848, 1.633], [4.744, 6.676, 4.369], [7.247, 5.189, 8.221], [0.123, 6.31, 1.359], [7.664, 0.405, 8.574], [7.649, 6.337, 5.458], [7.281, 1.972, 0.51], [0.851, 2.834, 9.893], [9.001, 4.394, 0.046], [4.805, 10.662, 8.138], [10.51, 0.346, 8.256]]}}, "structure_relaxed_by_dft": {"cubic_cell_side_angstrom": 10.667, "positions_angstrom": {"O": [[1.341, 3.819, 8.724], [6.545, 6.364, 9.012], [8.174, 7.851, 5.104], [8.462, 4.602, 9.193], [3.683, 5.494, 4.48], [6.046, 6.324, 5.234], [1.68, 9.879, 2.873], [6.994, 3.169, 3.483], [3.762, 10.577, 4.467], [1.604, 4.011, 4.729], [0.147, 1.543, 9.277], [10.238, 0.9, 6.763], [5.115, 6.949, 2.817], [5.739, 2.116, 0.881], [6.283, 10.099, 8.76], [3.902, 3.471, 8.5], [8.009, 5.92, 6.958], [1.077, 9.996, 8.354], [3.426, 1.196, 2.258], [5.406, 8.053, 0.382], [2.612, 5.162, 6.912], [8.31, 5.198, 4.533], [2.145, 2.393, 0.136], [7.513, 1.622, 9.621], [0.754, 5.361, 2.525], [4.481, 9.729, 6.871], [8.664, 10.523, 4.946], [3.105, 7.155, 1.108], [4.162, 9.333, 2.225], [1.294, 2.698, 2.534], [7.978, 3.422, 0.801], [10.055, 10.254, 1.658], [8.13, 9.015, 0.258], [6.311, 3.971, 7.592], [0.985, 6.28, 10.633], [3.198, 5.631, 9.513], [7.861, 0.776, 1.428], [3.704, 3.681, 2.037], [9.808, 3.535, 3.432], [0.24, 7.849, 1.833], [9.308, 5.773, 0.887], [7.609, 0.928, 7.064], [10.437, 3.622, 0.095], [3.582, 10.48, 9.193], [9.07, 10.315, 8.727], [4.066, 8.023, 4.976], [2.551, 8.057, 9.306], [8.637, 2.575, 5.423], [6.205, 9.604, 4.865], [5.11, 1.488, 7.613], [1.589, 9.768, 0.296], [4.164, 3.347, 5.902], [7.883, 9.214, 2.85]], "Sc": [[6.794, 8.132, 9.824], [5.282, 2.693, 2.622]], "Si": [[0.691, 3.951, 3.347], [8.812, 1.09, 5.984], [2.733, 4.561, 8.418], [2.633, 2.55, 1.674], [2.203, 9.615, 9.464], [2.977, 4.465, 5.491], [4.653, 9.488, 5.289], [8.373, 3.609, 4.179], [4.952, 3.093, 7.359], [2.481, 6.801, 10.326], [0.729, 9.39, 1.643], [3.205, 10.393, 2.946], [8.467, 9.942, 1.514], [7.745, 9.282, 4.446], [4.472, 7.857, 1.635], [4.743, 6.685, 4.368], [7.277, 5.188, 8.218], [0.132, 6.299, 1.349], [7.641, 0.423, 8.582], [7.653, 6.338, 5.446], [7.285, 1.981, 0.527], [0.863, 2.833, 9.904], [9.015, 4.392, 0.041], [4.797, 10.665, 8.131], [10.491, 0.343, 8.265]]}}, "run_times": ["a learned potential's quench at 7 K/ps in LAMMPS, 4 melts to a run, 4 runs (401 atoms): 4,031 to 5,306 s each on 4 vCPUs (AMD EPYC).", "a learned potential's quench of 6 small cells in LAMMPS (80 atoms): 195 s on 4 vCPUs (Intel Xeon).", "r²SCAN relaxation, 6 runs (80 atoms): 28 to 88 s each on 16 vCPUs (AMD EPYC, Intel Xeon).", "r²SCAN single point, 6 runs (80 atoms): 7 to 12 s each on 16 vCPUs (AMD EPYC).", "HSE06 single point, 6 runs (80 atoms): 12 to 21 s each on 16 vCPUs (AMD EPYC)."]}